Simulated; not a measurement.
{"formula": "SrNi5Sn3", "space_group": "Cmcm", "property": "Bader charges", "method": {"name": "r²SCAN, with Bader's analysis of the density", "program": "our DFT code", "known_error": "In our tests on over 100 crystals, our DFT code's and VASP's mean charges of an element differed by 0.01 e in the median, and by about 0.3 e at most, in perchlorates, where our DFT code's match a calculation with all the electrons."}, "notes": ["Sites are numbered by element in the order of the structure's list, and are given only where an element's atoms differ by 0.05 e or more.", "A Bader charge is not an oxidation state: in a salt it's usually smaller, and in an alloy it also counts how the atoms share the space.", "Our own script averages the atoms' charges, and gives any maximum of the density on a bond between two like atoms of a non-metal or metalloid to those atoms.", "Electrons between the atoms, as in an electride, count as an atom's unless the density has a maximum there.", "The values leave out spin–orbit coupling."], "values": {"mean_charges_e": {"Sr": 1.4, "Ni": -0.32, "Sn": 0.07}, "charges_of_unlike_sites_e": {"Ni1": -0.15, "Ni2": -0.4, "Ni3": -0.33}, "mean_basin_volumes_Å3": {"Sr": 19.5, "Ni": 15.0, "Sn": 22.1}}, "structure": {"cell": {"a": 4.055, "b": 12.811, "c": 12.384}, "sites": [["Sr", "4c", 0, 0.1984, 0.25], ["Ni", "4a", 0, 0, 0], ["Ni", "8f", 0, 0.1785, 0.573], ["Ni", "8f", 0, 0.4555, 0.1389], ["Sn", "4c", 0, 0.9213, 0.25], ["Sn", "8f", 0, 0.3702, 0.5437]], "relaxed_in": "r²SCAN", "starting_structure": "a guess, made by putting other elements into a known structure and scaling its cell"}, "ground_state": {"method": "r²SCAN", "program": "our DFT code", "energy_above_hull_meV_per_atom": 70, "magnetic_order": "none"}, "run_times": {"this_property": ["Our DFT code, r²SCAN single point with Bader charges (18 atoms, 288 k-points): 55 s on 16 vCPUs (Intel Xeon)."]}}